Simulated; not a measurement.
{"series": "Local modes of an atom on a site of Se in zinc-blende ZnSe", "what_changes": "the atom, with its charge", "about": "These values are gathered from the members' own records, and the series may have further members that aren't given here. A pair of members is compared in the methods that have both. The methods disagree on it if two put it in opposite orders, each by more than any stated margin, and it's otherwise too close to tell if one is within that margin. Signs are counted likewise. A percentage is null where the mean size is within the margin. Agreement between methods doesn't show that they're right.", "quantities": [{"quantity": "the harmonic wavenumber of the highest local vibrational mode of the defect's light atoms and their neighbours, in cm⁻¹", "methods_and_checks": ["Plane-wave PAW DFT in VASP, by finite displacements, in cells of 64 to 224 sites. Each method relaxes the defect itself, on one fixed lattice. A mode counts as local only outside the host's phonon bands, so a defect with none may still vibrate faster than one whose mode lies in a gap between them. Another method's value is for the mode that is highest in r²SCAN, though it may not be that method's own highest. It's r²SCAN's value times their ratio, which may be from a smaller cell or fewer k-points. A small v is a vacancy. For modes of heavier atoms, r²SCAN passed a check against 45 measured lines in semiconductors, with none in an oxide. It found no mode for one. Its harmonic values of the rest were 2.0% off on average and 9% at worst, and its changes between defects in one host were 8% off, with the right sign in 269 of the 270 that were over 3%. HSE06 was about 2% off, and PBEsol and RPBE 3 to 4% too low."], "members": [{"member": "N_Se(-1)", "note": "In r²SCAN it lies 119% above the host's phonon bands. The light atom with the largest share is N (92%), which is nearest to Zn at 1.97 Å and Zn at 1.97 Å.", "r²SCAN": 545.0, "HSE06": 552.0, "PBEsol": 524.0, "RPBE": 530.0}, {"member": "P_Se(-1)", "note": "In r²SCAN it lies 50% above the host's phonon bands. The light atom with the largest share is P (79%), which is nearest to Zn at 2.29 Å and Zn at 2.29 Å.", "r²SCAN": 372.0, "HSE06": 370.0, "PBEsol": 357.0, "RPBE": 369.0}], "agreement": {"margin": 10.0, "all methods": {"on_each_member's_sign": {"agree": 2, "disagree": 0}, "on_each_pair's_order": {"agree": 1, "disagree": 0}}, "HSE06 against r²SCAN": {"on_each_member's_sign": {"agree": 2, "disagree": 0}, "on_each_pair's_order": {"agree": 1, "disagree": 0}, "mean_difference": 2.5, "mean_absolute_difference_as_percent_of_the_mean_size": 1.0, "mean_absolute_difference_in_changes_between_members_as_percent_of_their_mean_size": 5.2}, "PBEsol against r²SCAN": {"on_each_member's_sign": {"agree": 2, "disagree": 0}, "on_each_pair's_order": {"agree": 1, "disagree": 0}, "mean_difference": -18.0, "mean_absolute_difference_as_percent_of_the_mean_size": 3.9, "mean_absolute_difference_in_changes_between_members_as_percent_of_their_mean_size": 3.5}, "RPBE against r²SCAN": {"on_each_member's_sign": {"agree": 2, "disagree": 0}, "on_each_pair's_order": {"agree": 1, "disagree": 0}, "mean_difference": -9.0, "mean_absolute_difference_as_percent_of_the_mean_size": 2.0, "mean_absolute_difference_in_changes_between_members_as_percent_of_their_mean_size": 6.9}}}]}